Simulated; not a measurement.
{"property": "segregation of a dopant, solute or vacancy to a planar fault", "host": "Ru", "host_structure": "hcp", "fault": "top of the slip by 1/3[1 -1 0 0] on (0 0 0 1)", "guest": "Ga on a site of Ru", "series": ["Guests on sites of Ru at the top of the slip by 1/3[1 -1 0 0] on (0 0 0 1) in hcp Ru"], "definition": "A segregation energy is that of the cell with the guest at a site, less that with it at the reference, 9.7 Å from the fault's middle. A negative one means that the fault binds the guest. The crystal has slipped by 0.56 of the vector, where its energy is highest, so a negative one lowers the barrier to slip.", "method": "r²SCAN, with plane waves and PAW, in a fixed periodic cell of 120 sites, in which the faults lie 21 Å apart and the guest 9.4 Å from its images. The learned potential PET-MAD, which knows no charge, relaxed 15 starts, with the guest or its neighbours pushed off each site. r²SCAN relaxed every atom, from each ideal site, keeping each start's symmetry, with each atomic plane's centre held sideways. The plane waves faded out smoothly about a cutoff of 450 eV, with Gaussian smearing of 0.2 eV, and energies are taken to zero width. It was relaxed on 4×4×1 k-points, and its energy is on 7×7×2. The DFT code's search for lower electronic states ran on each final structure, on the coarser mesh, and included magnetic ones. PBEsol and RPBE repeated the main sites as single points on r²SCAN's structures, at 360 and 360 eV. The structures were scaled by 0.996 for PBEsol and 1.011 for RPBE, which brings the pure host to that functional's own volume. There is no spin–orbit coupling, and no vibration or temperature. Neighbours are listed out to 3.22 Å, or to 1.22 times the nearest one's distance if that is more.", "known_errors": "These segregation energies haven't been checked against measurements. Wider or longer cells, or denser k-meshes, moved the energies of ten substitutional solutes in nonmagnetic elemental metals by 0.005 eV (5%) on average, and at most by 0.02. Larger cells weren't tried in compounds. A search with three times the starts and no symmetry changed one of 13 cases drawn at random, none of them an interstitial, by over 0.01 eV. That was Ni in TiN, by 0.06, which can leave its site in several directions. A metal's expansion is an estimate, corrected by the finer mesh's stress and a guessed stiffness, and can differ by 0.05 Å from its relaxed structure's.", "doubts": ["Some of these results are doubtful; see the notes after them."], "segregation_energy_on_the_site_nearest_the_fault's_middle_eV": {"r2SCAN": -0.591, "PBEsol": -0.599, "RPBE": -0.558}, "agreement": "The methods agree on the sign. They span 0.041, or 7% of their mean size.", "sites": [{"height_ang": -1.15, "segregation_energy_eV": {"r2SCAN": -0.591, "PBEsol": -0.599, "RPBE": -0.558}, "r2SCAN": {"without_the_guest": {"neighbours_ang": "3 Ru at 2.618, 2 Ru at 2.673, 6 Ru at 2.704, 1 Ru at 3.219", "bader_charge_e": -0.02}, "neighbours_ang": "2 Ru at 2.631, 2 Ru at 2.672, 1 Ru at 2.688, 2 Ru at 2.732, 2 Ru at 2.741, 2 Ru at 2.773, 1 Ru at 3.214", "move_off_the_site_ang": 0.05, "bader_charge_e": 0.39, "segregation_on_the_coarser_mesh_eV": -0.534}}, {"height_ang": -3.25, "segregation_energy_eV": {"r2SCAN": 0.106, "PBEsol": 0.107, "RPBE": 0.099}, "r2SCAN": {"without_the_guest": {"neighbours_ang": "3 Ru at 2.618, 3 Ru at 2.633, 6 Ru at 2.704", "bader_charge_e": 0.02}, "neighbours_ang": "1 Ru at 2.643, 2 Ru at 2.666, 2 Ru at 2.676, 1 Ru at 2.688, 2 Ru at 2.696, 2 Ru at 2.709, 2 Ru at 2.736", "move_off_the_site_ang": 0.03, "bader_charge_e": 0.45, "segregation_on_the_coarser_mesh_eV": 0.118}}, {"height_ang": -5.37, "segregation_energy_eV": {"r2SCAN": 0.05}, "r2SCAN": {"without_the_guest": {"neighbours_ang": "3 Ru at 2.633, 3 Ru at 2.654, 6 Ru at 2.704", "bader_charge_e": 0.0}, "neighbours_ang": "3 Ru at 2.664, 3 Ru at 2.677, 2 Ru at 2.718, 2 Ru at 2.724, 2 Ru at 2.729", "move_off_the_site_ang": 0.03, "bader_charge_e": 0.43, "segregation_on_the_coarser_mesh_eV": 0.083}}, {"height_ang": -7.52, "segregation_energy_eV": {"r2SCAN": -0.078}, "r2SCAN": {"without_the_guest": {"neighbours_ang": "3 Ru at 2.643, 3 Ru at 2.654, 6 Ru at 2.704", "bader_charge_e": -0.01}, "neighbours_ang": "5 Ru at 2.676, 1 Ru at 2.682, 6 Ru at 2.726", "move_off_the_site_ang": 0.0, "bader_charge_e": 0.43, "segregation_on_the_coarser_mesh_eV": -0.061}}, {"height_ang": 9.65, "role": "the reference", "stands_at_eV": 0.0, "r2SCAN": {"without_the_guest": {"neighbours_ang": "3 Ru at 2.636, 3 Ru at 2.643, 6 Ru at 2.704", "bader_charge_e": 0.0}, "neighbours_ang": "3 Ru at 2.669, 3 Ru at 2.674, 6 Ru at 2.721", "move_off_the_site_ang": 0.01, "bader_charge_e": 0.44}}], "change_in_the_fault's_energy_for_each_percent_of_those_sites_mJ_per_m2": {"about": "It's an estimate for dilute guests spread at random, with no segregation. One part sums the energies on the 6 atomic planes of Ru nearest the fault, and is uncertain by about 11.8, from the reference alone. The other is from the fault's own stress, as each per cent changes the lattice by +0.019%, taken as alike along all axes.", "r2SCAN": -21.8, "its_parts": {"from_the_sites": -22.0, "from_the_lattice": 0.2}}, "relaxation_volume_at_the_reference_from_the_cell's_pressure_r2SCAN_ang3": 0.8, "clean_fault_r2SCAN": {"energy_mJ_per_m2": 1026, "expansion_along_the_normal_ang": 0.11, "volume_for_each_site_ang3": 13.57}, "perfect_crystal_r2SCAN": {"space_group": "P6_3/mmc (194)", "unstrained_cell_to_which_the_indices_refer": {"a_ang": 2.704, "b_ang": 2.704, "c_ang": 4.263, "alpha": 90.0, "beta": 90.0, "gamma": 120.0}, "bulk_modulus_at_fixed_shape_and_sites_GPa": 338}, "structures_r2SCAN": {"about": "The atoms are those nearest the guest, in Å from it, with z along the fault's normal.", "cell_ang": [[8.113, -4.684, 0.0], [0.0, 9.368, 0.0], [0.0, 0.874, 21.427]], "at_a_height_of_-1.15_ang": ["Ga 0.000 0.000 0.000", "Ru -1.368 0.081 2.245", "Ru 1.368 0.081 2.245", "Ru -1.347 -0.795 -2.166", "Ru 1.347 -0.795 -2.166", "Ru 0.000 1.557 -2.191", "Ru 1.378 2.359 -0.026", "Ru -1.378 2.359 -0.026", "Ru -1.363 -2.378 -0.013", "Ru 1.363 -2.378 -0.013", "Ru 2.772 -0.022 -0.063", "Ru -2.772 -0.022 -0.063", "Ru 0.000 -2.280 2.265", "Ru 0.000 2.411 2.242", "Ru 2.693 1.542 -2.148", "Ru -2.693 1.542 -2.148", "Ru 0.000 -3.130 -2.147", "Ru -2.713 -2.261 2.266", "Ru 2.713 -2.261 2.266", "Ru 0.000 -0.013 -4.267", "Ru 2.709 2.419 2.258", "Ru -2.709 2.419 2.258", "Ru 0.000 0.859 4.343", "Ru -1.353 3.887 -2.162", "Ru 0.000 4.660 -0.067", "Ru 4.052 2.319 -0.052", "Ru -2.702 -3.135 -2.161", "Ru 2.702 -3.135 -2.161", "Ru -4.052 2.319 -0.052", "Ru -1.351 -1.483 4.362"], "at_the_reference": ["Ga 0.000 0.000 0.000", "Ru 1.357 0.781 -2.161", "Ru 0.000 -1.569 -2.159", "Ru -1.357 0.781 -2.161", "Ru 1.353 0.780 2.171", "Ru -1.353 0.780 2.171", "Ru 0.000 -1.563 2.170", "Ru 1.352 2.359 0.009", "Ru -1.352 2.359 0.009", "Ru 2.721 -0.011 0.011", "Ru -2.721 -0.011 0.011", "Ru -1.368 -2.353 0.012", "Ru 1.368 -2.353 0.012", "Ru -2.704 -1.562 -2.119", "Ru 2.704 -1.562 -2.119", "Ru 0.000 3.123 -2.121", "Ru 0.000 3.121 2.132", "Ru -2.703 -1.561 2.133", "Ru 2.703 -1.561 2.133", "Ru 0.000 -0.003 -4.254", "Ru 0.000 -0.002 4.255", "Ru -2.705 3.121 -2.122", "Ru 4.056 0.780 -2.125", "Ru -4.056 0.780 -2.125", "Ru -1.352 -3.906 -2.125", "Ru 1.352 -3.906 -2.125", "Ru 2.706 3.122 2.137", "Ru -2.706 3.122 2.137", "Ru 1.352 -3.907 2.138", "Ru 4.055 2.339 0.012"]}, "notes_on_the_results": {"doubts": ["The two farthest sites differ by 0.078 eV, or 13% of the largest energy near the fault, so the reference is that uncertain."]}, "run_times": ["r²SCAN relaxation of the perfect crystal, in the DFT code (2 atoms): 19 s on 8 vCPUs (AMD EPYC).", "r²SCAN single points of the perfect crystal, in the DFT code (10 atoms): 38 s on 8 vCPUs (AMD EPYC).", "r²SCAN relaxations and single points along a slip, in the DFT code, 2 runs (10 atoms): 110 to 1,107 s each on 16 vCPUs (AMD EPYC).", "a search of a guest's sites and forms on the learned potential PET-MAD (120 atoms): 54 s on 16 vCPUs (AMD EPYC).", "r²SCAN runs of the wide cell without a guest, in the DFT code, 2 runs (120 atoms): 167 to 1,197 s each on 16 vCPUs (AMD EPYC).", "r²SCAN relaxation and single point of a guest at one site, in the DFT code, 5 runs (120 atoms): 2,202 to 3,108 s each on 16 vCPUs (AMD EPYC, Intel Xeon).", "PBEsol search for the perfect crystal's volume, in the DFT code (2 atoms): 7 s on 8 vCPUs (AMD EPYC).", "PBEsol single points on r²SCAN's structures, in the DFT code, 3 runs (120 atoms): 988 to 1,142 s each on 16 vCPUs (AMD EPYC).", "RPBE search for the perfect crystal's volume, in the DFT code (2 atoms): 9 s on 8 vCPUs (AMD EPYC).", "RPBE single points on r²SCAN's structures, in the DFT code, 3 runs (120 atoms): 864 to 1,045 s each on 16 vCPUs (AMD EPYC)."]}